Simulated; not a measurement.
{"series": "Reactions of MoO2Cl2 in the gas: exchange at Mo–Cl", "what_changes": "the other molecule", "about": "These values are gathered from the members' own records, and the series may have further members that aren't given here. A pair of members is compared in the methods that have both. The methods disagree on it if two put it in opposite orders, each by more than any stated margin, and it's otherwise too close to tell if one is within that margin. Signs are counted likewise. A percentage is null where the mean size is within the margin. Agreement between methods doesn't show that they're right.", "quantities": [{"quantity": "the reaction's enthalpy at 298 K, in kJ/mol", "methods_and_checks": ["Single points in def2-TZVPD in PySCF, on ωB97X-D3(BJ) structures (or in a few cases ωB97X-V's) that the learned potential OrbMol-v2 proposed, with harmonic thermal terms. Each is one reaction of free molecules in the gas, which was listed by rule, and the pair may react faster in another way. Against measurements on small molecules, ωB97M-V missed three of our five marks. Its reaction enthalpies are off by 7 kJ/mol on average (8%) in 27 cases with no transition metal, which passed, and by 20 (24%) in 14 with one, which missed. Its 16 rates of abstraction are off threefold on average, which passed. Its 12 other rates are off twentyfold, and their changes between like cases by 106%, which missed. The worst are its only two of transition metals: Ti(NMe2)4 with NH3 is ten million times too slow, for no known reason, and Fe(CO)4 with H2, which changes spin, 20,000 times too fast. Its 20 activation energies are off by 7 kJ/mol (42%), which missed. In that order CCSD(T), which lacks that Ti case, is off by 6%, 16%, elevenfold, eightfold and 21%. Four more cases have no calculated rate. Nearly all the rates are of silanes and germanes, and none is of Mo, W, Ru, Rh or Ir, nor of an exchange between centres, a silylation, an addition to an oxo or a transfer of O."], "members": [{"member": "MoO2Cl2 + (CH3)2NNH2 → MoO2(CH3N(CH3)NH)Cl + HCl", "ωB97M-V": -5.0, "PW6B95-D3(BJ)": -0.5, "PBE0-D3(BJ)": -1.9, "r²SCAN-D4": 1.8}, {"member": "MoO2Cl2 + (CH3)3CNH2 → MoO2((CH3)3CNH)Cl + HCl", "ωB97M-V": 13.4, "PW6B95-D3(BJ)": 14.8, "PBE0-D3(BJ)": 13.9, "r²SCAN-D4": 17.7}, {"member": "MoO2Cl2 + Al(C2H5)3 → MoO2(C2H5)Cl + Al(C2H5)2Cl", "note": "Its own record has doubts.", "ωB97M-V": -69.9, "PW6B95-D3(BJ)": -66.7, "PBE0-D3(BJ)": -66.4, "r²SCAN-D4": -63.0}, {"member": "MoO2Cl2 + Al(CH3)3 → MoO2(CH3)Cl + Al(CH3)2Cl", "note": "Its own record has doubts.", "ωB97M-V": -56.8, "PW6B95-D3(BJ)": -51.7, "PBE0-D3(BJ)": -51.8, "r²SCAN-D4": -48.0}, {"member": "MoO2Cl2 + Al(N(CH3)2)3 → MoO2(N(CH3)2)Cl + Al(N(CH3)2)2Cl", "note": "Its own record has doubts.", "ωB97M-V": -72.1, "PW6B95-D3(BJ)": -71.6, "PBE0-D3(BJ)": -75.4, "r²SCAN-D4": -72.9}, {"member": "MoO2Cl2 + AlH(CH3)2 → MoH(O)2Cl + Al(CH3)2Cl", "note": "Its own record has doubts.", "ωB97M-V": -52.1, "PW6B95-D3(BJ)": -42.4, "PBE0-D3(BJ)": -41.6, "r²SCAN-D4": -36.1}, {"member": "MoO2Cl2 + AlH3 → MoH(O)2Cl + AlH2Cl", "note": "Its own record has doubts.", "ωB97M-V": -42.7, "PW6B95-D3(BJ)": -33.3, "PBE0-D3(BJ)": -32.1, "r²SCAN-D4": -27.1}, {"member": "MoO2Cl2 + AlI3 → MoO2ClI + AlClI2", "ωB97M-V": -9.8, "PW6B95-D3(BJ)": -11.0, "PBE0-D3(BJ)": -8.8, "r²SCAN-D4": -10.7}, {"member": "MoO2Cl2 + BBr3 → MoO2BrCl + BBr2Cl", "ωB97M-V": -15.8, "PW6B95-D3(BJ)": -16.7, "PBE0-D3(BJ)": -15.9, "r²SCAN-D4": -15.2}, {"member": "MoO2Cl2 + BH3 → MoH(O)2Cl + BH2Cl", "note": "Its own record has doubts.", "ωB97M-V": 21.5, "PW6B95-D3(BJ)": 28.4, "PBE0-D3(BJ)": 28.2, "r²SCAN-D4": 36.9}, {"member": "MoO2Cl2 + CH3C(O)OH → MoO2(CH3C(O)O)Cl + HCl", "ωB97M-V": 3.6, "PW6B95-D3(BJ)": 10.2, "PBE0-D3(BJ)": 13.2, "r²SCAN-D4": 6.7}, {"member": "MoO2Cl2 + CH3CH(CH3)OH → MoO2(CH3CH(CH3)O)Cl + HCl", "ωB97M-V": -6.2, "PW6B95-D3(BJ)": -3.6, "PBE0-D3(BJ)": -2.5, "r²SCAN-D4": -6.2}, {"member": "MoO2Cl2 + CH3CH2OH → MoO2(CH3CH2O)Cl + HCl", "ωB97M-V": -1.9, "PW6B95-D3(BJ)": 1.4, "PBE0-D3(BJ)": 2.0, "r²SCAN-D4": -2.4}, {"member": "MoO2Cl2 + CH3OH → MoO2(CH3O)Cl + HCl", "ωB97M-V": 2.0, "PW6B95-D3(BJ)": 5.6, "PBE0-D3(BJ)": 6.3, "r²SCAN-D4": 1.6}, {"member": "MoO2Cl2 + CH3SH → MoO2(CH3S)Cl + HCl", "ωB97M-V": 21.0, "PW6B95-D3(BJ)": 17.0, "PBE0-D3(BJ)": 14.8, "r²SCAN-D4": 17.3}, {"member": "MoO2Cl2 + Ga(CH3)3 → MoO2(CH3)Cl + Ga(CH3)2Cl", "note": "Its own record has doubts.", "ωB97M-V": -34.2, "PW6B95-D3(BJ)": -31.0, "PBE0-D3(BJ)": -30.9, "r²SCAN-D4": -26.6}, {"member": "MoO2Cl2 + GeH4 → MoH(O)2Cl + GeH3Cl", "ωB97M-V": 54.8, "PW6B95-D3(BJ)": 63.6, "PBE0-D3(BJ)": 64.7, "r²SCAN-D4": 74.9}, {"member": "MoO2Cl2 + H2O2 → MoO2(OOH)Cl + HCl", "ωB97M-V": 10.9, "PW6B95-D3(BJ)": 15.4, "PBE0-D3(BJ)": 17.1, "r²SCAN-D4": 4.0}, {"member": "MoO2Cl2 + HBr → MoO2BrCl + HCl", "ωB97M-V": -3.7, "PW6B95-D3(BJ)": -5.6, "PBE0-D3(BJ)": -5.6, "r²SCAN-D4": -3.6}, {"member": "MoO2Cl2 + HCOOH → MoO2(HCOO)Cl + HCl", "ωB97M-V": 18.5, "PW6B95-D3(BJ)": 25.6, "PBE0-D3(BJ)": 29.0, "r²SCAN-D4": 22.1}, {"member": "MoO2Cl2 + HI → MoO2ClI + HCl", "ωB97M-V": 2.2, "PW6B95-D3(BJ)": -3.1, "PBE0-D3(BJ)": -3.2, "r²SCAN-D4": 1.1}, {"member": "MoO2Cl2 + HN(CH3)2 → MoO2(N(CH3)2)Cl + HCl", "ωB97M-V": 8.5, "PW6B95-D3(BJ)": 10.4, "PBE0-D3(BJ)": 8.3, "r²SCAN-D4": 9.7}, {"member": "MoO2Cl2 + In(CH3)3 → MoO2(CH3)Cl + In(CH3)2Cl", "note": "Its own record has doubts.", "ωB97M-V": -45.8, "PW6B95-D3(BJ)": -43.5, "PBE0-D3(BJ)": -43.4, "r²SCAN-D4": -40.9}, {"member": "MoO2Cl2 + N2H4 → MoO2(NH2NH)Cl + HCl", "ωB97M-V": 11.4, "PW6B95-D3(BJ)": 14.5, "PBE0-D3(BJ)": 14.0, "r²SCAN-D4": 14.0}, {"member": "MoO2Cl2 + PH3 → MoO2(PH2)Cl + HCl", "ωB97M-V": 76.6, "PW6B95-D3(BJ)": 77.3, "PBE0-D3(BJ)": 73.3, "r²SCAN-D4": 82.4}, {"member": "MoO2Cl2 + Si2Cl6 → MoO2(SiCl3)Cl + SiCl4", "note": "Its own record has doubts.", "ωB97M-V": 17.2, "PW6B95-D3(BJ)": 26.0, "PBE0-D3(BJ)": 30.2, "r²SCAN-D4": 36.7}, {"member": "MoO2Cl2 + Si2H6 → MoH(O)2Cl + SiH3SiH2Cl", "ωB97M-V": 34.6, "PW6B95-D3(BJ)": 44.8, "PBE0-D3(BJ)": 45.3, "r²SCAN-D4": 54.4}, {"member": "MoO2Cl2 + Si2H6 → MoO2(SiH3)Cl + SiH3Cl", "note": "Its own record has doubts.", "ωB97M-V": 13.2, "PW6B95-D3(BJ)": 22.8, "PBE0-D3(BJ)": 27.5, "r²SCAN-D4": 36.6}, {"member": "MoO2Cl2 + SiF4 → MoO2ClF + SiClF3", "ωB97M-V": 52.1, "PW6B95-D3(BJ)": 58.6, "PBE0-D3(BJ)": 55.5, "r²SCAN-D4": 54.2}, {"member": "MoO2Cl2 + SiH(CH3)3 → MoH(O)2Cl + SiCl(CH3)3", "ωB97M-V": 4.4, "PW6B95-D3(BJ)": 16.5, "PBE0-D3(BJ)": 15.9, "r²SCAN-D4": 23.8}, {"member": "MoO2Cl2 + SiH2Cl2 → MoH(O)2Cl + SiHCl3", "ωB97M-V": 25.5, "PW6B95-D3(BJ)": 36.5, "PBE0-D3(BJ)": 36.6, "r²SCAN-D4": 43.8}, {"member": "MoO2Cl2 + SiH2Cl2 → MoO2(SiHCl2)Cl + HCl", "note": "Its own record has doubts.", "ωB97M-V": 110.7, "PW6B95-D3(BJ)": 112.3, "PBE0-D3(BJ)": 108.4, "r²SCAN-D4": 125.3}, {"member": "MoO2Cl2 + SiH2I2 → MoO2ClI + SiH2ClI", "ωB97M-V": -13.3, "PW6B95-D3(BJ)": -15.0, "PBE0-D3(BJ)": -12.3, "r²SCAN-D4": -13.0}, {"member": "MoO2Cl2 + SiH3N(CH3)2 → MoO2(N(CH3)2)Cl + SiH3Cl", "ωB97M-V": -31.0, "PW6B95-D3(BJ)": -31.8, "PBE0-D3(BJ)": -33.8, "r²SCAN-D4": -32.7}, {"member": "MoO2Cl2 + SiH4 → MoO2(SiH3)Cl + HCl", "note": "Its own record has doubts.", "ωB97M-V": 106.0, "PW6B95-D3(BJ)": 109.7, "PBE0-D3(BJ)": 105.4, "r²SCAN-D4": 122.1}, {"member": "MoO2Cl2 + SiHCl3 → MoO2(SiCl3)Cl + HCl", "note": "Its own record has doubts.", "ωB97M-V": 112.3, "PW6B95-D3(BJ)": 113.1, "PBE0-D3(BJ)": 109.2, "r²SCAN-D4": 126.1}, {"member": "MoO2Cl2 + Zn(C2H5)2 → MoO2(C2H5)Cl + Zn(C2H5)Cl", "ωB97M-V": -57.4, "PW6B95-D3(BJ)": -54.5, "PBE0-D3(BJ)": -54.7, "r²SCAN-D4": -48.3}], "agreement": {"margin": 4.0, "all methods": {"on_each_member's_sign": {"agree": 29, "disagree": 0, "too_close_to_tell": 8}, "on_each_pair's_order": {"agree": 593, "disagree": 12, "too_close_to_tell": 61}}, "PW6B95-D3(BJ) against ωB97M-V": {"on_each_member's_sign": {"agree": 30, "disagree": 0, "too_close_to_tell": 7}, "on_each_pair's_order": {"agree": 608, "disagree": 3, "too_close_to_tell": 55}, "mean_difference": 3.78, "mean_absolute_difference_as_percent_of_the_mean_size": 13.8, "mean_absolute_difference_in_changes_between_members_as_percent_of_their_mean_size": 9.8}, "PBE0-D3(BJ) against ωB97M-V": {"on_each_member's_sign": {"agree": 30, "disagree": 0, "too_close_to_tell": 7}, "on_each_pair's_order": {"agree": 601, "disagree": 4, "too_close_to_tell": 61}, "mean_difference": 3.67, "mean_absolute_difference_as_percent_of_the_mean_size": 15.7, "mean_absolute_difference_in_changes_between_members_as_percent_of_their_mean_size": 12.6}, "r²SCAN-D4 against ωB97M-V": {"on_each_member's_sign": {"agree": 30, "disagree": 0, "too_close_to_tell": 7}, "on_each_pair's_order": {"agree": 601, "disagree": 9, "too_close_to_tell": 56}, "mean_difference": 7.13, "mean_absolute_difference_as_percent_of_the_mean_size": 23.9, "mean_absolute_difference_in_changes_between_members_as_percent_of_their_mean_size": 18.5}}}, {"quantity": "the enthalpy of the fastest path's highest saddle over the free reactants at 298 K, in kJ/mol", "methods_and_checks": ["Single points in def2-TZVPD in PySCF, on ωB97X-D3(BJ) structures (or in a few cases ωB97X-V's) that the learned potential OrbMol-v2 proposed, with harmonic thermal terms. Each is one reaction of free molecules in the gas, which was listed by rule, and the pair may react faster in another way. Against measurements on small molecules, ωB97M-V missed three of our five marks. Its reaction enthalpies are off by 7 kJ/mol on average (8%) in 27 cases with no transition metal, which passed, and by 20 (24%) in 14 with one, which missed. Its 16 rates of abstraction are off threefold on average, which passed. Its 12 other rates are off twentyfold, and their changes between like cases by 106%, which missed. The worst are its only two of transition metals: Ti(NMe2)4 with NH3 is ten million times too slow, for no known reason, and Fe(CO)4 with H2, which changes spin, 20,000 times too fast. Its 20 activation energies are off by 7 kJ/mol (42%), which missed. In that order CCSD(T), which lacks that Ti case, is off by 6%, 16%, elevenfold, eightfold and 21%. Four more cases have no calculated rate. Nearly all the rates are of silanes and germanes, and none is of Mo, W, Ru, Rh or Ir, nor of an exchange between centres, a silylation, an addition to an oxo or a transfer of O."], "members": [{"member": "MoO2Cl2 + (CH3)2NNH2 → MoO2(CH3N(CH3)NH)Cl + HCl", "ωB97M-V": 10.0, "PW6B95-D3(BJ)": 12.6, "PBE0-D3(BJ)": 1.9, "r²SCAN-D4": 0.5}, {"member": "MoO2Cl2 + (CH3)3CNH2 → MoO2((CH3)3CNH)Cl + HCl", "ωB97M-V": 36.8, "PW6B95-D3(BJ)": 37.1, "PBE0-D3(BJ)": 26.0, "r²SCAN-D4": 25.7}, {"member": "MoO2Cl2 + Al(CH3)3 → MoO2(CH3)Cl + Al(CH3)2Cl", "note": "Its own record has doubts.", "ωB97M-V": -34.8, "PW6B95-D3(BJ)": -43.3, "PBE0-D3(BJ)": -39.7, "r²SCAN-D4": -46.3}, {"member": "MoO2Cl2 + Al(N(CH3)2)3 → MoO2(N(CH3)2)Cl + Al(N(CH3)2)2Cl", "note": "Its own record has doubts.", "ωB97M-V": -60.6, "PW6B95-D3(BJ)": -60.0, "PBE0-D3(BJ)": -58.0, "r²SCAN-D4": -54.4}, {"member": "MoO2Cl2 + AlH(CH3)2 → MoH(O)2Cl + Al(CH3)2Cl", "note": "Its own record has doubts.", "ωB97M-V": -92.3, "PW6B95-D3(BJ)": -86.4, "PBE0-D3(BJ)": -86.3, "r²SCAN-D4": -78.8}, {"member": "MoO2Cl2 + AlH3 → MoH(O)2Cl + AlH2Cl", "note": "Its own record has doubts.", "ωB97M-V": -59.9, "PW6B95-D3(BJ)": -62.3, "PBE0-D3(BJ)": -58.8, "r²SCAN-D4": -52.8}, {"member": "MoO2Cl2 + BBr3 → MoO2BrCl + BBr2Cl", "ωB97M-V": 29.9, "PW6B95-D3(BJ)": 30.2, "PBE0-D3(BJ)": 27.9, "r²SCAN-D4": 35.9}, {"member": "MoO2Cl2 + CH3C(O)OH → MoO2(CH3C(O)O)Cl + HCl", "ωB97M-V": 15.3, "PW6B95-D3(BJ)": 19.9, "PBE0-D3(BJ)": 16.1, "r²SCAN-D4": 10.5}, {"member": "MoO2Cl2 + CH3CH(CH3)OH → MoO2(CH3CH(CH3)O)Cl + HCl", "ωB97M-V": 17.9, "PW6B95-D3(BJ)": 22.1, "PBE0-D3(BJ)": 13.6, "r²SCAN-D4": 6.3}, {"member": "MoO2Cl2 + CH3CH2OH → MoO2(CH3CH2O)Cl + HCl", "ωB97M-V": 21.4, "PW6B95-D3(BJ)": 25.7, "PBE0-D3(BJ)": 17.4, "r²SCAN-D4": 9.6}, {"member": "MoO2Cl2 + CH3OH → MoO2(CH3O)Cl + HCl", "ωB97M-V": 26.7, "PW6B95-D3(BJ)": 31.1, "PBE0-D3(BJ)": 23.4, "r²SCAN-D4": 15.1}, {"member": "MoO2Cl2 + CH3SH → MoO2(CH3S)Cl + HCl", "ωB97M-V": 57.1, "PW6B95-D3(BJ)": 52.1, "PBE0-D3(BJ)": 39.7, "r²SCAN-D4": 39.7}, {"member": "MoO2Cl2 + Ga(CH3)3 → MoO2(CH3)Cl + Ga(CH3)2Cl", "note": "Its own record has doubts.", "ωB97M-V": -1.2, "PW6B95-D3(BJ)": -6.6, "PBE0-D3(BJ)": -4.6, "r²SCAN-D4": -11.0}, {"member": "MoO2Cl2 + GeH4 → MoH(O)2Cl + GeH3Cl", "ωB97M-V": 119.7, "PW6B95-D3(BJ)": 115.2, "PBE0-D3(BJ)": 112.8, "r²SCAN-D4": 120.2}, {"member": "MoO2Cl2 + H2O2 → MoO2(OOH)Cl + HCl", "ωB97M-V": 41.0, "PW6B95-D3(BJ)": 45.9, "PBE0-D3(BJ)": 40.4, "r²SCAN-D4": 22.0}, {"member": "MoO2Cl2 + HBr → MoO2BrCl + HCl", "ωB97M-V": 53.4, "PW6B95-D3(BJ)": 48.8, "PBE0-D3(BJ)": 39.2, "r²SCAN-D4": 37.1}, {"member": "MoO2Cl2 + HCOOH → MoO2(HCOO)Cl + HCl", "ωB97M-V": 22.8, "PW6B95-D3(BJ)": 27.7, "PBE0-D3(BJ)": 22.3, "r²SCAN-D4": 16.2}, {"member": "MoO2Cl2 + HI → MoO2ClI + HCl", "ωB97M-V": 63.1, "PW6B95-D3(BJ)": 53.6, "PBE0-D3(BJ)": 44.9, "r²SCAN-D4": 45.5}, {"member": "MoO2Cl2 + HN(CH3)2 → MoO2(N(CH3)2)Cl + HCl", "ωB97M-V": 38.3, "PW6B95-D3(BJ)": 42.2, "PBE0-D3(BJ)": 27.8, "r²SCAN-D4": 24.6}, {"member": "MoO2Cl2 + N2H4 → MoO2(NH2NH)Cl + HCl", "ωB97M-V": 14.9, "PW6B95-D3(BJ)": 19.3, "PBE0-D3(BJ)": 6.6, "r²SCAN-D4": 5.5}, {"member": "MoO2Cl2 + PH3 → MoO2(PH2)Cl + HCl", "ωB97M-V": 122.2, "PW6B95-D3(BJ)": 116.3, "PBE0-D3(BJ)": 101.2, "r²SCAN-D4": 107.6}, {"member": "MoO2Cl2 + Si2Cl6 → MoO2(SiCl3)Cl + SiCl4", "note": "Its own record has doubts.", "ωB97M-V": 223.3, "PW6B95-D3(BJ)": 200.0, "PBE0-D3(BJ)": 213.9, "r²SCAN-D4": 223.2}, {"member": "MoO2Cl2 + Si2H6 → MoH(O)2Cl + SiH3SiH2Cl", "ωB97M-V": 107.3, "PW6B95-D3(BJ)": 102.5, "PBE0-D3(BJ)": 99.0, "r²SCAN-D4": 106.7}, {"member": "MoO2Cl2 + SiF4 → MoO2ClF + SiClF3", "ωB97M-V": 97.4, "PW6B95-D3(BJ)": 99.4, "PBE0-D3(BJ)": 103.0, "r²SCAN-D4": 98.7}, {"member": "MoO2Cl2 + SiH(CH3)3 → MoH(O)2Cl + SiCl(CH3)3", "ωB97M-V": 74.5, "PW6B95-D3(BJ)": 71.9, "PBE0-D3(BJ)": 67.8, "r²SCAN-D4": 75.6}, {"member": "MoO2Cl2 + SiH2Cl2 → MoH(O)2Cl + SiHCl3", "ωB97M-V": 102.5, "PW6B95-D3(BJ)": 95.2, "PBE0-D3(BJ)": 90.7, "r²SCAN-D4": 96.7}, {"member": "MoO2Cl2 + SiH2Cl2 → MoO2(SiHCl2)Cl + HCl", "note": "Its own record has doubts.", "ωB97M-V": 170.2, "PW6B95-D3(BJ)": 161.8, "PBE0-D3(BJ)": 148.3, "r²SCAN-D4": 156.4}, {"member": "MoO2Cl2 + SiH2I2 → MoO2ClI + SiH2ClI", "ωB97M-V": 92.8, "PW6B95-D3(BJ)": 81.3, "PBE0-D3(BJ)": 82.1, "r²SCAN-D4": 92.0}, {"member": "MoO2Cl2 + SiH3N(CH3)2 → MoO2(N(CH3)2)Cl + SiH3Cl", "ωB97M-V": 15.1, "PW6B95-D3(BJ)": 15.1, "PBE0-D3(BJ)": 13.4, "r²SCAN-D4": 16.7}, {"member": "MoO2Cl2 + SiH4 → MoO2(SiH3)Cl + HCl", "note": "Its own record has doubts.", "ωB97M-V": 166.3, "PW6B95-D3(BJ)": 159.0, "PBE0-D3(BJ)": 145.5, "r²SCAN-D4": 153.2}, {"member": "MoO2Cl2 + SiHCl3 → MoO2(SiCl3)Cl + HCl", "note": "Its own record has doubts.", "ωB97M-V": 179.7, "PW6B95-D3(BJ)": 169.8, "PBE0-D3(BJ)": 156.8, "r²SCAN-D4": 163.9}, {"member": "MoO2Cl2 + Zn(C2H5)2 → MoO2(C2H5)Cl + Zn(C2H5)Cl", "ωB97M-V": 3.5, "PW6B95-D3(BJ)": -4.4, "PBE0-D3(BJ)": 0.8, "r²SCAN-D4": -3.2}], "agreement": {"margin": 4.0, "all methods": {"on_each_member's_sign": {"agree": 29, "disagree": 0, "too_close_to_tell": 3}, "on_each_pair's_order": {"agree": 457, "disagree": 8, "too_close_to_tell": 31}}, "PW6B95-D3(BJ) against ωB97M-V": {"on_each_member's_sign": {"agree": 30, "disagree": 0, "too_close_to_tell": 2}, "on_each_pair's_order": {"agree": 473, "disagree": 1, "too_close_to_tell": 22}, "mean_difference": -2.55, "mean_absolute_difference_as_percent_of_the_mean_size": 8.1, "mean_absolute_difference_in_changes_between_members_as_percent_of_their_mean_size": 9.0}, "PBE0-D3(BJ) against ωB97M-V": {"on_each_member's_sign": {"agree": 29, "disagree": 0, "too_close_to_tell": 3}, "on_each_pair's_order": {"agree": 467, "disagree": 1, "too_close_to_tell": 28}, "mean_difference": -7.47, "mean_absolute_difference_as_percent_of_the_mean_size": 12.5, "mean_absolute_difference_in_changes_between_members_as_percent_of_their_mean_size": 11.3}, "r²SCAN-D4 against ωB97M-V": {"on_each_member's_sign": {"agree": 29, "disagree": 0, "too_close_to_tell": 3}, "on_each_pair's_order": {"agree": 467, "disagree": 4, "too_close_to_tell": 25}, "mean_difference": -6.74, "mean_absolute_difference_as_percent_of_the_mean_size": 13.4, "mean_absolute_difference_in_changes_between_members_as_percent_of_their_mean_size": 11.8}}}]}